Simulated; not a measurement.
{"formula": "ZrFeC", "space_group": "P-62m", "property": "orbital make-up of the electronic states", "method": {"name": "r²SCAN, with Löwdin's projections of the states", "program": "our DFT code", "known_error": "In our tests on 61 crystals, our DFT code and VASP agreed within 0.05 eV on a centre and 1 point on a share nine times in ten, but another choice of orbitals often changes a share by 10 to 60% of itself, and typically moves a centre by 0.1 eV, or by 0.3 for an early metal's d and 0.7 for a metal's p."}, "notes": ["Our DFT code projects the states on free atoms' orbitals, made orthogonal by Löwdin's method, and our own script averages over energy, so counts and shares are approximate.", "A shell's centre is the mean energy of the middle 80% of its filled states, over all its element's atoms, and its marks are the means around their 10% and 90% points. Its count includes its share of the bonds, so a formally empty shell has one too.", "Energies are from the Fermi level, and states are counted down to −12 eV, or −17 for Zr 4d and C 2p. A shell may have gaps between its marks, so its centre is a mean and needn't be a level. Weight in a distant band can pull a mark far out, and the centre too.", "Densities of states are of both spins, and are converged to about 5%, except beside narrow peaks and in dips. Those at the Fermi level are averaged over about 0.1 eV, so beside a steep edge they take in its tail.", "The rest of the states lies in shells that aren't named, such as most elements' outer s, or in no orbital, as between the atoms. Most metals' empty p shells aren't projected on, so their neighbours' counts and shares take in part of that weight.", "The remaining notes are on the crystal's structure and ground state.", "r²SCAN can give a metal moments that are too large, or that the real one lacks, and can choose the wrong order."], "caution": "The crystal's structure or ground state is in some doubt; see the notes after the results.", "structure": {"cell": {"a": 6.116, "c": 3.21}, "sites": [["Zr", "3f", 0.408, 0, 0], ["Fe", "3g", 0.7638, 0, 0.5], ["C", "1a", 0, 0, 0], ["C", "2d", "1/3", "2/3", 0.5]], "relaxed_in": "r²SCAN", "starting_structure": "a guess, made by putting other elements into a known structure and scaling its cell"}, "values": {"filled_shells": {"Zr 4d": {"electrons_per_atom": 3.0, "centre_eV": -3.14, "lower_mark_eV": null, "upper_mark_eV": -0.8}, "Fe 3d": {"electrons_per_atom": 6.8, "centre_eV": -2.2, "lower_mark_eV": -4.6, "upper_mark_eV": -0.7}, "C 2p": {"electrons_per_atom": 3.4, "centre_eV": -3.89, "lower_mark_eV": -5.9, "upper_mark_eV": -1.5}}, "states_at_the_fermi_level_per_eV_per_atom": 0.36, "mean_states_per_eV_per_atom_in_ranges_from_the_fermi_level": {"−1.5 to 0 eV": 0.72, "−0.3 to 0 eV": 0.37, "0 to 0.3 eV": 0.31, "0 to 1.5 eV": 0.39}, "shares_at_the_fermi_level_percent": {"Fe 3d": 53, "Zr 4d": 28, "C 2p": 14, "the rest": 5}, "states_at_the_fermi_level_per_eV_per_atom_of_its_element": {"Zr 4d": 0.3, "Fe 3d": 0.57, "C 2p": 0.15}}, "ground_state": {"method": "r²SCAN", "program": "our DFT code", "energy_above_hull_meV_per_atom": 423, "magnetic_order": "antiferromagnetic", "kind_of_order_is_decided_in_this_method": false}, "notes_on_the_results": {"notes": ["Part of Zr 4d lies far down, among the s bands, which pull its lower mark down to −8.2 eV, so that isn't given as a value.", "Within 1.5 eV of the Fermi level the density of states, per eV and atom and averaged over about 0.1 eV, is highest (1.01) at −1.05 eV. Within 1.5 eV of the Fermi level it is lowest (0.25) at +0.40 eV.", "The remaining notes are on the crystal's structure and ground state.", "The magnetic order is undecided, since the lowest states are too close to rank with confidence.", "In its magnetic order, a distortion strains the crystal by up to 0.3% and shifts atoms by up to 0.02 Å, which is averaged out in the structure that is given."]}, "run_times": {"this_property": ["Our DFT code, r²SCAN single point with density of states (18 atoms, 264 k-points, 1,540-point k-mesh for the density of states, spin-polarised): 3.6 min on 16 vCPUs (AMD EPYC)."]}}